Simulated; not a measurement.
{"what": "One Ar atom of 50 eV hits amorphous SiO₂ with 4.1 Si–CH₃ per nm², along the normal, as an ion from a plasma would", "aimed_at": "point 1 of an evenly scattered sequence", "series": "Other records change one of the energy, the projectile, the angle, the aim and the surface.", "method": "Born–Oppenheimer dynamics on r²SCAN forces from plane-wave PAW DFT in VASP, at a cutoff of 400 eV, with the PAW files O_GW_new, Si_GW, H_GW, C_GW_new and Ar_GW, the Γ point, Gaussian smearing of 0.08 eV and no dipole correction. Our script moved the atoms by velocity Verlet, with a varying time step. The slab was relaxed in r²SCAN, to forces of 0.09 eV/Å, and starts at rest, with no thermal or zero-point motion. The Ar arrives as a neutral atom with 50 eV far from the surface, and stands for an ion that has been neutralised on its way in. The atoms at the slab's back are on weak springs, with friction and a mass of at least 16 daltons, so that they take up the shock as a deep solid would. Atoms over 6.8 Å to the side of the first contact have a weaker friction, which takes up what would have spread sideways, unless the projectile has touched them or they're off their sites. Spin-polarised states are tried as atoms come loose. They're also tried every 70 steps while a bond is broken. If a trial's state is lower, and the atom or group that gains the moment is loose, that gets the difference back as motion, having been pulled back by too high a state. Otherwise the difference is lost. Whatever comes clear of the slab is taken out of the cell, and its energy is corrected for the rest of its way by calculating it and the slab apart. The run ends 60 fs after the last atom had 1 eV or was on its way out, or at a limit of time or steps. It goes on for up to 510 fs after the hardest collision while a halogen, or a projectile heavier than He, is driven in and most of the energy is potential, since it may then rebound. If a bond has changed, an atom other than H is over 2 Å from its place, or the slab has gained or lost an atom, it's then relaxed with its back held, which is a sudden quench.", "surface": "The slab was cut from a glass that the learned potential PET-MAD-S 1.6 quenched from the melt, and that r²SCAN+rVV10 relaxed to zero stress. Its lower part is held, and the cut bonds there are capped with H or OH. That potential chose which silanols to condense, and annealed the top, and r²SCAN+rVV10 then chose among several forms. CH₃ took the place of every silanol's OH, and one Si bears two. This is one patch of 1.5 nm² of one glass, whose sites differ from each other and from other patches'. It has strained small rings, and hollows about 5 Å deep. Its CH₃ are crowded, so taking one off can also release strain. For this impact it was repeated sideways, to 2 times the area. The cell is Si₅₈C₁₂O₁₀₈H₄₈, over 290 Å², and 11.3 Å thick. Here only 38 atoms count as its back, and the rest are free.", "known_errors": "This is one trajectory, and no yield or mean. The first collision changes smoothly with the aim and the energy, but what leaves and what damage stays can change wholly with a shift of a few tenths of an Å, as a real surface's vibrations would bring. The surface is undamaged, where one under a plasma is soon disordered. The electrons stay in their ground state, so an ion's neutralisation energy and any heating of the electrons are left out. Along the part of its path that lies no more than 1 Å outside the slab, Lindhard and Scharff's formula puts the projectile's loss to them at 3.6 eV (7% of its energy), which is only a rough guide for so slow an atom, and ignores the slab's gap, which should lessen it. The usual cells' sizes and frictions were tested with the learned potential NEP89 and a ZBL repulsion, on 780 impacts of Ar at 25 to 75 eV on 13 surfaces, against cells of about 800 to 1,500 atoms, which for the amorphous ones were wider but no deeper. The projectile's fate was the same in 97%, and the energy that it kept differed by a mean 0.4% of the impact's. Where either cell lost an atom off its top, both lost as many in about 70%. The counts of broken bonds differed by 28% of their mean. This sort of impact hasn't been checked against measurements.", "doubts": ["Some of these results are doubtful; see the notes after them."], "depths": "Depths count down from the host's top, which is the highest atom of its own elements in the slab at rest, outside any loose molecule, and are negative above that. Bonds are judged by distance.", "first_atoms_near_the_line_of_flight_in_r²SCAN": [{"atom": "H", "depth_Å": -1.21, "off_the_line_by_Å": 0.98, "bonded_to": "1 C", "its_shortest_bond_Å": 1.09, "Bader_charge_e": 0.07}, {"atom": "H", "depth_Å": -1.36, "off_the_line_by_Å": 1.54, "bonded_to": "1 C", "its_shortest_bond_Å": 1.1, "Bader_charge_e": 0.05}, {"atom": "C", "depth_Å": -1.01, "off_the_line_by_Å": 1.72, "bonded_to": "1 Si and 3 H", "its_shortest_bond_Å": 1.09, "Bader_charge_e": -0.86}, {"atom": "H", "depth_Å": -1.05, "off_the_line_by_Å": 1.84, "bonded_to": "1 C", "its_shortest_bond_Å": 1.1, "Bader_charge_e": 0.07}], "outcome_in_r²SCAN": "The Ar goes right through the slab, and keeps 3.04 eV (6.1% of its energy). Nothing else leaves within 342 fs. No bond is left broken or new.", "the_trajectory_in_r²SCAN": {"fs": 342, "steps": 394, "its_closest_approaches_Å": {"C": 1.92, "H": 1.65, "O": 1.89, "Si": 1.82}, "what_came_clear": [{"what": "Ar", "through": "the back", "clear_after_fs": 277, "kinetic_energy_far_away_eV": 3.04, "degrees_from_the_normal": 19, "turned_by_degrees": 19, "cost_of_the_rest_of_its_way_when_taken_out_eV": 0.01}], "greatest_kinetic_energy_of_one_of_the_slab's_atoms_eV": {"O": {"in_the_trajectory": 3.57, "from_a_head-on_collision_of_two_free_atoms": 40.84}, "Si": {"in_the_trajectory": 1.84, "from_a_head-on_collision_of_two_free_atoms": 48.48}, "C": {"in_the_trajectory": 6.18, "from_a_head-on_collision_of_two_free_atoms": 35.55}, "H": {"in_the_trajectory": 1.54, "from_a_head-on_collision_of_two_free_atoms": 4.8}}, "where_the_energy_is_at_the_end_eV": {"the_motion_of_all_that_left": 3.04, "the_motion_of_all_that_stayed": 14.12, "potential_energy": 12.9, "taken_up_by_friction": 21.54, "lost_by_the_total's_error": -1.59}, "some_steps": {"columns": ["fs", "the projectile's depth, Å", "its kinetic energy, eV", "its nearest atom, Å", "the slab's kinetic energy, eV", "the potential energy, eV"], "rows": [[0.8, -3.99, 50.0, "H 2.96", 0.0, 0.0], [5.0, -3.34, 49.77, "H 2.36", 0.0, 0.24], [9.2, -2.7, 48.24, "H 1.85", 0.09, 1.7], [13.6, -2.05, 43.55, "H 1.66", 1.17, 5.31], [18.0, -1.43, 37.5, "H 1.92", 3.31, 9.2], [22.8, -0.82, 32.25, "H 1.86", 5.4, 12.36], [27.8, -0.21, 28.41, "Si 1.99", 10.79, 10.77], [33.0, 0.39, 25.79, "Si 1.82", 13.75, 10.43], [60.3, 3.0, 19.02, "Si 2.30", 12.06, 18.92], [103.3, 5.7, 5.41, "O 2.13", 19.34, 23.95], [187.6, 7.93, 2.54, "O 2.73", 17.73, 21.2], [269.8, 10.86, 3.05, "H 3.23", 15.23, 16.5], [310.5, null, null, null, 13.62, 15.21]]}}, "the_hardest_collision": {"about": "The step with the greatest force on the projectile, before anything had left. Its potential energy counts from the slab at rest and the projectile far away, and is a single point in each method on r²SCAN's structures.", "fs": 33.0, "depth_Å": 0.39, "nearest_atom": "Si", "distance_Å": 1.82, "r²SCAN_force_eV_per_Å": 13.7, "the_projectile's_kinetic_energy_eV": 25.79, "potential_energy_eV": {"r²SCAN": 10.43, "r²SCAN+rVV10": 10.23, "PBEsol": 9.79, "RPBE": 11.25}, "the_methods'_spread": "1.46 eV, which is 3% of the impact's energy"}, "starting_structure": {"about": "36 atoms at and beneath the first contact, relaxed in r²SCAN. All places are in Cartesian Å, with x and y from the aim, and z from the host's top. The line of flight crosses x = y = 0 at z = 3.84.", "cell": [[11.864, 12.041, 0.0], [-12.232, 12.041, 0.0], [0.0, 0.0, 25.3]], "r²SCAN_gap_on_these_k-points_eV": 6.16, "atoms": ["H -0.20 -2.43 1.82", "H 3.97 0.93 1.70", "H -0.04 1.54 1.36", "H 0.41 -0.89 1.21", "H -1.31 -1.29 1.05", "H 3.80 -2.64 1.04", "C -0.29 -1.70 1.01", "C 4.56 0.92 0.78", "H 4.60 -0.10 0.40", "H 2.32 -0.50 0.37", "C -0.29 1.67 0.30", "H -0.65 2.70 0.18", "H -1.11 0.99 0.05", "O 2.33 2.50 -0.42", "Si 3.93 2.18 -0.43", "O -1.22 -3.77 -0.48", "Si -0.07 -2.63 -0.55", "O 1.34 -3.48 -0.61", "C 2.07 -0.22 -0.66", "H -0.31 4.63 -0.72", "Si 1.17 1.38 -0.80", "Si 2.90 -3.80 -0.95", "H 1.51 -1.01 -1.13", "H 3.00 -0.15 -1.23", "O -0.39 -1.75 -1.93", "O 4.30 1.79 -2.02", "O 3.32 -2.68 -2.05", "O 0.65 1.47 -2.36", "O -1.07 3.40 -2.86", "O 0.52 -3.65 -3.40", "Si 0.16 -2.07 -3.43", "Si 0.25 2.59 -3.44", "Si 3.03 -2.14 -3.54", "O 1.61 -1.33 -3.63", "O -0.88 -1.85 -4.65", "O -0.14 1.99 -4.90"]}, "notes_on_the_results": {"doubts": ["The total energy rose by up to 1.60 eV (3% of the impact's energy)."]}, "run_times": ["r²SCAN relaxation in VASP, 2 runs (226 atoms): 3,784 to 5,189 s each on 32 vCPUs (AMD EPYC).", "single points of a free atom or molecule in VASP, in several spin states (r²SCAN) (1 atoms): 32 s on 16 vCPUs (AMD EPYC).", "a leg of a r²SCAN trajectory in VASP, 8 runs (227 atoms): 1,577 to 7,435 s each on 32 vCPUs (AMD EPYC, Intel Xeon).", "single points in VASP (r²SCAN, r²SCAN+rVV10, PBEsol, RPBE), 2 runs (226 to 227 atoms): 978 to 1,049 s each on 32 vCPUs (AMD EPYC).", "single points of a free atom or molecule in VASP, in several spin states (r²SCAN, r²SCAN+rVV10, PBEsol, RPBE) (1 atoms): 54 s on 16 vCPUs (AMD EPYC).", "r²SCAN single point in VASP, with Bader's charges by critic2 (226 atoms): 591 s on 32 vCPUs (Intel Xeon)."]}